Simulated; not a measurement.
{"property": "how strain changes a point defect's energies", "host": "silicon", "formula": "Si", "defect": "Ga on a site of Si paired with an interstitial C", "symbol": "Ga_Si–C_i", "method": "Plane-wave PAW DFT, in a supercell of 256 sites with one k-point away from Γ, Gaussian smearing of 0.01 eV and no symmetry, at 0 K and without vibrations, dispersion or spin–orbit coupling. Each charge starts from its own lowest site, structure and spin, which a search of many sites, rebonded shapes and random moves had found in r²SCAN and HSE06, without strain and with an older build. HSE06 relaxed the atoms to 0.005 eV/Å without strain, and to 0.01 at each strain of the series. DD-r²SCAN and r²SCAN each moved the atoms again, without strain. Each method has its own lattice and elastic constants, and its cutoff's middle is 390 eV in HSE06, 450 eV in DD-r²SCAN and 450 eV in r²SCAN. DD-r²SCAN is a dielectric-dependent global hybrid on r²SCAN, whose 8.5% of exact exchange is the inverse of r²SCAN's optical permittivity. G₀W₀ gives only the slope of the host's gap, on r²SCAN's orbitals and lattice and among 6×6×6 k-points, and warned that its gap or screening isn't converged. Each relaxed cell was searched for lower electronic states, with an open shell's net spin held. A strained one starts from the unstrained structure and magnetic order, so another form may come lower under strain. Dipoles come from the stress less the perfect supercell's, averaged over the defect's own symmetry. Charged formation energies have Kumagai and Oba's correction, with r²SCAN's static permittivity and its slope in the strain. Their dipoles take the band edge's own slope, in place of the program's estimated offset.", "known_error": "Against measurements, and as a share of their mean size, HSE06 missed the volumes of 12 dopants in Si, Ge, GaAs and diamond by 20% on average, the pressure shifts of 16 levels in Si, Ge, GaAs and InP by 19%, and the traceless dipoles of 6 defects in Si and diamond by 26%, with every clear sign right. Most of those levels' shifts are largely the band's own. No other host was checked, and so no oxide or nitride.", "definitions": "Strain and stress are positive in tension. The conventional cell's a lies along x and its b in the plane of x and y, and tensors are listed as xx, yy, zz, yz, xz and xy. The elastic dipole is minus the formation energy's slope in the strain, with the atoms' chemical potentials fixed. The relaxation volume is that energy's slope in the pressure, where 1 Å³ is 6.24 meV/GPa. It's the crystal's change of volume at a fixed number of sites. An atom's listed neighbours are only its nearest, and may leave out bonds that are over about a tenth longer. A charged defect's values depend on where its electrons go, and have the Fermi level tied to the valence band's top unless they name the conduction band. Where a strain splits either edge, dipoles and slopes take its mean, while the series takes the highest valence state and the lowest conduction one. Under biaxial strain the crystal is a film on the named plane with a free face, and under uniaxial stress a bar along the named direction with free sides, both by linear elasticity. Slopes are for the printed orientation under each equivalent plane or direction. The series takes at each sign the one that lowers the energy most, as if the defect could turn. Each charge is oriented and turned by itself, so the difference of two charges' printed slopes needn't be a level's.", "notes": ["By the search it can also take the charge +1, at which it wasn't strained."], "host_crystal": {"space_group": "Fd-3m", "a_b_c_Å": {"HSE06": [5.439, 5.439, 5.439], "DD-r²SCAN": [5.438, 5.438, 5.438], "r²SCAN": [5.444, 5.444, 5.444]}, "volume_per_atom_Å3": {"HSE06": 20.11, "DD-r²SCAN": 20.1, "r²SCAN": 20.17}, "bulk_modulus_GPa": {"HSE06": 98, "DD-r²SCAN": 99, "r²SCAN": 97}, "elastic_constants_in_HSE06_GPa": {"C11": 169, "C12": 63, "C44": 81}, "band_gap_eV": {"HSE06": 1.14, "DD-r²SCAN": 1.13, "r²SCAN": 0.77}, "gap_under_pressure_meV_per_GPa": {"HSE06": -17.8, "DD-r²SCAN": -17.0, "r²SCAN": -17.7, "G₀W₀": -15.4}, "dipole_to_add_per_unit_charge_for_the_conduction_band_in_HSE06_eV": [-1.7, -1.7, -1.7, 0.0, 0.0, 0.0]}, "states": [{"charge": 0, "net_spin_μB": 1, "structure_in_HSE06": {"point_group_within_0.04_Å": "mm2", "in_words": "One Ga has 1 C at 1.90 Å and 2 Si at 2.32 Å, and lies 0.75 Å from a site of Si, which in the perfect crystal has 4 neighbours at a mean 2.35 Å. One C lies between the sites, with 2 Si at 1.82 Å and 1 Ga at 1.90 Å. The host's other largest moves are Si by 0.34 Å, Si by 0.34 Å, Si by 0.31 Å and Si by 0.31 Å. The largest moments, in μB, are 0.48 on C.", "nearest_atoms_Å": ["Ga 0.00 0.00 0.95", "C 0.00 0.00 -0.95", "Si -1.24 1.24 -1.42", "Si 1.24 -1.24 -1.42", "Si 1.52 1.52 1.80", "Si -1.52 -1.52 1.80"]}, "Bader_charges_and_volumes_in_HSE06": "Ga +0.50 e and 17.5 Å³; C -2.04 e and 18.4 Å³", "elastic_dipole_eV": {"HSE06": [2.4, 2.4, 15.4, 0.0, 0.0, 6.5], "DD-r²SCAN": [2.3, 2.3, 15.6, 0.0, 0.0, 6.4], "r²SCAN": [2.2, 2.2, 15.3, 0.0, 0.0, 6.3]}, "relaxation_volume_Å3": {"HSE06": 11.0, "DD-r²SCAN": 10.9, "r²SCAN": 10.8}, "slopes_of_the_formation_energy": {"meV_per_%_of_biaxial_strain": {"(0 0 1)": {"HSE06": 66, "DD-r²SCAN": 68, "r²SCAN": 68}, "(0 1 0), (1 0 0)": {"HSE06": -160, "DD-r²SCAN": -162, "r²SCAN": -158}}, "meV_per_%_of_strain_under_uniaxial_stress": {"[1 1 0]": {"HSE06": -38, "DD-r²SCAN": -36, "r²SCAN": -35}, "[1 -1 0]": {"HSE06": 99, "DD-r²SCAN": 100, "r²SCAN": 98}, "[1 0 -1], [0 1 1], [1 0 1], [0 1 -1]": {"HSE06": -75, "DD-r²SCAN": -76, "r²SCAN": -74}}}}, {"charge": -1, "net_spin_μB": 0, "structure_in_HSE06": {"point_group_within_0.04_Å": "m", "in_words": "One Ga has 4 Si at 2.40 to 2.60 Å, and lies 0.35 Å from a site of Si, which in the perfect crystal has 4 neighbours at a mean 2.35 Å. One C lies between the sites, with 3 Si at 1.75 to 1.80 Å. One Si has 1 C at 1.75 Å and 2 Si at 2.31 Å, and lies 0.66 Å from a site of Si, which in the perfect crystal has 4 neighbours at a mean 2.35 Å. The host's other largest moves are Si by 0.48 Å.", "nearest_atoms_Å": ["Ga -1.60 -1.60 -0.23", "Si 0.60 0.60 -0.71", "C 0.99 0.99 0.94", "Si 2.21 2.21 1.44", "Si -0.22 -0.22 1.48", "Si 2.25 -0.63 -1.76", "Si -0.63 2.25 -1.76", "Si -3.19 -0.42 -1.59", "Si -0.42 -3.19 -1.59", "Si -3.05 -3.05 1.18"]}, "elastic_dipole_eV": {"HSE06": [1.0, 1.0, 16.7, 3.5, 3.5, -5.6], "DD-r²SCAN": [0.8, 0.8, 16.8, 3.5, 3.5, -5.7], "r²SCAN": [0.6, 0.6, 16.4, 3.4, 3.4, -5.7]}, "relaxation_volume_Å3": {"HSE06": 10.2, "DD-r²SCAN": 9.9, "r²SCAN": 9.8}, "relaxation_volume_with_the_Fermi_level_at_the_conduction_band_Å3": {"HSE06": 13.1, "DD-r²SCAN": 12.6, "r²SCAN": 12.6}, "slopes_of_the_formation_energy": {"meV_per_%_of_biaxial_strain": {"(0 0 1)": {"HSE06": 103, "DD-r²SCAN": 108, "r²SCAN": 108}, "(0 1 0), (1 0 0)": {"HSE06": -169, "DD-r²SCAN": -170, "r²SCAN": -166}}, "meV_per_%_of_strain_under_uniaxial_stress": {"[1 1 0]": {"HSE06": 108, "DD-r²SCAN": 111, "r²SCAN": 111}, "[1 -1 0]": {"HSE06": -12, "DD-r²SCAN": -11, "r²SCAN": -10}, "[1 0 -1], [0 1 -1]": {"HSE06": -42, "DD-r²SCAN": -42, "r²SCAN": -41}, "[0 1 1], [1 0 1]": {"HSE06": -117, "DD-r²SCAN": -117, "r²SCAN": -114}}}}], "levels": [{"transition": "(0/-1)", "above_the_valence_band_eV": {"HSE06": 0.75, "DD-r²SCAN": 0.76, "r²SCAN": 0.53}, "growth_of_its_distance_from_the_valence_band_meV_per_GPa": {"HSE06": -5, "DD-r²SCAN": -6, "r²SCAN": -7}, "growth_of_its_distance_from_the_conduction_band_meV_per_GPa": {"HSE06": -13, "DD-r²SCAN": -11, "r²SCAN": -11}}], "agreement_of_the_methods": "Each of the defect's volumes and slopes has 3 methods. Of the 16 that aren't close to zero, they agree on every sign, and their range is a median 3% of the largest size. They agree on the order of the charges' volumes.", "series_in_HSE06": {"hydrostatic_pressure": {"volume_change_%": [-1.5, 0.0, 1.5], "pressure_GPa": [1.52, 0.0, -1.42], "band_gap_eV": [1.109, 1.136, 1.162], "charge_0": {"change_in_formation_energy_meV": [102, 0, -101], "mean_distance_from_Ga_to_its_1_nearest_C_Å": [1.898, 1.902, 1.905], "mean_distance_from_C_to_its_2_nearest_Si_Å": [1.814, 1.82, 1.825]}, "charge_-1": {"change_in_formation_energy_meV": [93, 0, -95], "mean_distance_from_Ga_to_its_4_nearest_Si_Å": [2.459, 2.474, 2.489], "mean_distance_from_C_to_its_3_nearest_Si_Å": [1.772, 1.776, 1.779]}, "(0/-1)_above_the_valence_band_eV": [0.743, 0.752, 0.758]}, "biaxial_strain_on_(0 0 1)_unless_another_is_named": {"strain_%": [-2.0, -1.0, 0.0, 1.0, 2.0], "stress_GPa": [-3.92, -1.9, 0.0, 1.8, 3.49], "volume_change_per_unit_strain": 1.26, "band_gap_eV": [0.89, 1.015, 1.136, 0.965, 0.799], "rise_of_the_valence_top_beyond_its_mean_slope_meV": [97, 46, 0, 86, 169], "what_spin–orbit_coupling_would_add_to_that_rise_meV": [0, 0, 0, -14, -16], "charge_0": {"plane": ["(0 0 1)", "(0 0 1)", null, "(0 1 0)", "(0 1 0)"], "change_in_formation_energy_meV": [-142, -68, 0, -164, -333], "mean_distance_from_Ga_to_its_1_nearest_C_Å": [1.895, 1.898, 1.902, 1.904, 1.907], "mean_distance_from_C_to_its_2_nearest_Si_Å": [1.807, 1.814, 1.82, 1.823, 1.828]}, "charge_-1": {"plane": ["(0 0 1)", "(0 0 1)", null, "(0 1 0)", "(0 1 0)"], "change_in_formation_energy_meV": [-331, -156, 0, -262, -531], "mean_distance_from_Ga_to_its_4_nearest_Si_Å": [2.451, 2.462, 2.474, 2.486, 2.494], "mean_distance_from_C_to_its_3_nearest_Si_Å": [1.77, 1.773, 1.776, 1.779, 1.783]}, "(0/-1)_above_the_valence_band_eV": [0.564, 0.665, 0.752, 0.654, 0.554]}, "uniaxial_stress_along_[1 1 0]_unless_another_is_named": {"strain_%": [-1.0, 0.0, 1.0], "stress_GPa": [-1.76, 0.0, 1.7], "volume_change_per_unit_strain": 0.59, "band_gap_eV": [1.027, 1.136, 1.048], "rise_of_the_valence_top_beyond_its_mean_slope_meV": [74, 0, 40], "what_spin–orbit_coupling_would_add_to_that_rise_meV": [-13, 0, -5], "charge_0": {"direction": ["[1 -1 0]", null, "[1 0 -1]"], "change_in_formation_energy_meV": [-101, 0, -79], "mean_distance_from_Ga_to_its_1_nearest_C_Å": [1.9, 1.902, 1.903], "mean_distance_from_C_to_its_2_nearest_Si_Å": [1.814, 1.82, 1.822]}, "charge_-1": {"direction": ["[1 1 0]", null, "[0 1 1]"], "change_in_formation_energy_meV": [-187, 0, -159], "mean_distance_from_Ga_to_its_4_nearest_Si_Å": [2.468, 2.474, 2.483], "mean_distance_from_C_to_its_3_nearest_Si_Å": [1.773, 1.776, 1.778]}, "(0/-1)_above_the_valence_band_eV": [0.667, 0.752, 0.672]}}, "run_times": ["HSE06 relaxation and search for lower states of the perfect supercell, in the DFT code (256 atoms): 30 s on one H200.", "HSE06 relaxation and search for lower states, in the DFT code, 2 runs (257 atoms): 41 to 48 s each on one H100.", "HSE06 relaxations and searches for lower states under strain of the perfect supercell, in the DFT code, 3 runs (256 atoms): 59 to 105 s each on one H100.", "HSE06 relaxations and searches for lower states under strain of the perfect supercell, in the DFT code, 4 runs (256 atoms): 56 to 65 s each on one H200.", "HSE06 relaxations and searches for lower states under strain, in the DFT code, 2 runs (257 atoms): 311 to 352 s each on one H100.", "DD-r²SCAN relaxation and search for lower states of the perfect supercell, in the DFT code (256 atoms): 47 s on one H200.", "DD-r²SCAN relaxation and search for lower states, in the DFT code, 2 runs (257 atoms): 49 to 56 s each on one H100.", "r²SCAN relaxation and search for lower states of the perfect supercell, in the DFT code (256 atoms): 158 s on 16 vCPUs (AMD EPYC).", "r²SCAN relaxation and search for lower states, in the DFT code, 2 runs (257 atoms): 343 to 762 s each on 16 vCPUs (AMD EPYC, Intel Xeon)."]}